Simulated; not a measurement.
{"series": "Pairs of F on a site of O with a defect on a site of Ga in β-Ga2O3, at the charge -1", "what_changes": "the partner", "about": "These values are gathered from the members' own records, and the series may have further members that aren't given here. A pair of members is compared in the methods that have both. The methods disagree on it if two put it in opposite orders, each by more than any stated margin, and it's otherwise too close to tell if one is within that margin. Signs are counted likewise. A percentage is null where the mean size is within the margin. Agreement between methods doesn't show that they're right.", "quantities": [{"quantity": "the relaxation volume with the Fermi level tied to the valence band's edge, in Å³", "methods_and_checks": ["Plane-wave PAW DFT, from supercells' stresses, with each method on its own lattice. Against measurements, and as a share of their mean size, HSE06 missed the volumes of 12 dopants in Si, Ge, GaAs and diamond by 20% on average, the pressure shifts of 16 levels in Si, Ge, GaAs and InP by 19%, and the traceless dipoles of 6 defects in Si and diamond by 26%, with every clear sign right. Most of those levels' shifts are largely the band's own. No other host was checked, and so no oxide or nitride."], "members": [{"member": "Li on a site of Ga", "HSE06": 0.6, "DD-r²SCAN": 0.3, "r²SCAN": 0.4}, {"member": "a vacancy of Ga", "HSE06": -3.1, "DD-r²SCAN": -3.4, "r²SCAN": -3.7}], "agreement": {"margin": 0.7, "all methods": {"on_each_member's_sign": {"agree": 1, "disagree": 0, "too_close_to_tell": 1}, "on_each_pair's_order": {"agree": 1, "disagree": 0}}, "DD-r²SCAN against HSE06": {"on_each_member's_sign": {"agree": 1, "disagree": 0, "too_close_to_tell": 1}, "on_each_pair's_order": {"agree": 1, "disagree": 0}, "mean_difference": -0.3, "mean_absolute_difference_as_percent_of_the_mean_size": 16.2, "mean_absolute_difference_in_changes_between_members_as_percent_of_their_mean_size": 0.0}, "r²SCAN against HSE06": {"on_each_member's_sign": {"agree": 1, "disagree": 0, "too_close_to_tell": 1}, "on_each_pair's_order": {"agree": 1, "disagree": 0}, "mean_difference": -0.4, "mean_absolute_difference_as_percent_of_the_mean_size": 21.6, "mean_absolute_difference_in_changes_between_members_as_percent_of_their_mean_size": 10.8}}}]}